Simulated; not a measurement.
{"formula": "BaCeBr6", "space_group": "Cc", "property": "Bader charges", "method": {"name": "r²SCAN+rVV10, with Bader's analysis of the density", "program": "our DFT code", "known_error": "In our tests on over 100 crystals, our DFT code's and VASP's mean charges of an element differed by 0.01 e in the median, and by about 0.3 e at most, in perchlorates, where our DFT code's match a calculation with all the electrons."}, "notes": ["Sites are numbered by element in the order of the structure's list, and are given only where an element's atoms differ by 0.05 e or more.", "A Bader charge is not an oxidation state: in a salt it's usually smaller, and in an alloy it also counts how the atoms share the space.", "Our own script averages the atoms' charges, and gives any maximum of the density on a bond between two like atoms of a non-metal or metalloid to those atoms.", "The remaining notes are on the crystal's structure and ground state.", "r²SCAN leaves the 4f electron of trivalent Ce at the Fermi level, which can make an insulator a metal. A partly filled 4f shell has several states in r²SCAN, and a calculation can end in one that is up to 0.1 eV per atom above the lowest.", "The gap of a halide in r²SCAN+rVV10 is typically 25 to 35% too narrow, by our tests."], "caution": "The crystal's structure or ground state is in some doubt; see the notes after the results.", "structure": {"cell": {"a": 7.707, "b": 12.979, "c": 12.223, "beta": 101.42}, "sites": [["Ba", "4a", 0, 0.082, 0], ["Ce", "4a", 0.0268, 0.4178, 0.0895], ["Br", "4a", 0.1851, 0.2959, 0.9471], ["Br", "4a", 0.0766, 0.4139, 0.4567], ["Br", "4a", 0.2002, 0.1241, 0.4535], ["Br", "4a", 0.3751, 0.449, 0.2166], ["Br", "4a", 0.3529, 0.0589, 0.1969], ["Br", "4a", 0.4581, 0.257, 0.7009]], "relaxed_in": "r²SCAN+rVV10", "starting_structure": "a guess, made by putting other elements into another crystal's structure, and relaxing or resizing it with learned potentials"}, "values": {"mean_charges_e": {"Ba": 1.58, "Ce": 2.04, "Br": -0.6}, "charges_of_unlike_sites_e": {"Br1": -0.61, "Br2": -0.61, "Br3": -0.59, "Br4": -0.66, "Br5": -0.58, "Br6": -0.57}, "mean_basin_volumes_Å3": {"Ba": 28.5, "Ce": 18.8, "Br": 40.0}}, "ground_state": {"method": "r²SCAN+rVV10", "program": "our DFT code", "energy_above_hull_meV_per_atom": 52, "magnetic_order": "none"}, "notes_on_the_results": {"notes": ["The basins leave out 4% of the cell, where the density is under 0.001 electrons per bohr³.", "The remaining notes are on the crystal's structure and ground state.", "The crystal's relaxation moved far from the starting structure.", "The crystal's strongest bonds, judged by their lengths, formed layers before its relaxation, and now form a three-dimensional network.", "Its Ce comes out tetravalent, with no moment, which is doubtful in a compound without N, O, F or Cl: in our tests Ce was trivalent in all 30 such compounds that had a gap and a measured structure, though most of their formulas ask for that. So the real crystal, if it exists, may have moments on Ce, and then a narrower gap or none, whatever the method's usual error."]}, "run_times": {"this_property": ["Our DFT code, r²SCAN+rVV10 single point with Bader charges (16 atoms, 63 k-points): 82 s on 16 vCPUs (Intel Xeon)."]}}